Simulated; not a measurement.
{"formula": "Ac2P3N7", "space_group": "C2/c", "property": "orbital make-up of the electronic states", "method": {"name": "r²SCAN, with Löwdin's projections of the states", "program": "our DFT code", "known_error": "In our tests on 61 crystals, our DFT code and VASP agreed within 0.05 eV on a centre and 1 point on a share nine times in ten, but another choice of orbitals often changes a share by 10 to 60% of itself, and typically moves a centre by 0.1 eV, or by 0.3 for an early metal's d and 0.7 for a metal's p."}, "notes": ["Our DFT code projects the states on free atoms' orbitals, made orthogonal by Löwdin's method, and our own script averages over energy, so counts and shares are approximate.", "A shell's centre is the mean energy of the middle 80% of its filled states, over all its element's atoms, and its marks are the means around their 10% and 90% points. Its count includes its share of the bonds, so a formally empty shell has one too.", "What a shell has below the lowest energy that is counted, as in the 2s bands of N, O and F, is left out, so its count can be short.", "Energies are from the valence-band top, and states are counted down to −12 eV. A shell may have gaps between its marks, so its centre is a mean and needn't be a level. Weight in a distant band can pull a mark far out, and the centre too.", "The shares of the highest filled and the lowest empty state are means over any states that are degenerate with them. Those within 0.3 eV can differ, since a flatter band nearby can outweigh that state.", "The rest of the states lies in shells that aren't named, such as most elements' outer s, or in no orbital, as between the atoms. Most metals' empty p shells aren't projected on, so their neighbours' counts and shares take in part of that weight.", "The d shell of Ac is wide enough to take in part of the neighbours' states, so its weight in the filled states can be too high.", "The f shell of Ac is empty in the free atom, so its count is mixed in from other states, and its weight in the filled states depends much on the projection.", "r²SCAN puts the empty f levels of Ac too low, so their share of the lowest empty states can be too high.", "The values leave out spin–orbit coupling.", "The remaining notes are on the crystal's structure and ground state.", "The gap in r²SCAN is typically 20 to 30% too narrow, by our tests."], "values": {"filled_shells": {"Ac 6d": {"electrons_per_atom": 1.2, "centre_eV": -2.81, "lower_mark_eV": -5.7, "upper_mark_eV": -0.8}, "Ac 5f": {"electrons_per_atom": 0.4, "centre_eV": -2.43, "lower_mark_eV": -6.0, "upper_mark_eV": -0.5}, "P 3p": {"electrons_per_atom": 1.4, "centre_eV": -6.28, "lower_mark_eV": -9.7, "upper_mark_eV": -3.2}, "N 2p": {"electrons_per_atom": 4.2, "centre_eV": -3.02, "lower_mark_eV": -7.4, "upper_mark_eV": -0.6}}, "shares_within_0.3_eV_of_the_valence_band_top_percent": {"N 2p": 88, "Ac 5f": 3, "Ac 6d": 3, "P 3p": 1, "the rest": 4}, "shares_within_0.3_eV_of_the_conduction_band_bottom_percent": {"Ac 6d": 64, "P 3p": 8, "N 2p": 8, "Ac 5f": 6, "the rest": 14}, "shares_of_the_highest_filled_state_percent": {"N 2p": 90, "Ac 5f": 3, "Ac 6d": 2, "P 3p": 1, "the rest": 4}, "shares_of_the_lowest_empty_state_percent": {"Ac 6d": 66, "P 3p": 10, "Ac 5f": 6, "N 2p": 5, "the rest": 14}}, "structure": {"cell": {"a": 7.937, "b": 10.694, "c": 7.9, "beta": 110.74}, "sites": [["Ac", "8f", 0.2294, 0.0442, 0.478], ["P", "4e", 0, 0.745, 0.25], ["P", "8f", 0.1156, 0.271, 0.1335], ["N", "4e", 0, 0.3397, 0.25], ["N", "8f", 0.0308, 0.3427, 0.9306], ["N", "8f", 0.1085, 0.124, 0.1329], ["N", "8f", 0.1776, 0.1656, 0.7716]], "relaxed_in": "r²SCAN", "starting_structure": "a guess, made by putting other elements into another crystal's structure, and relaxing or resizing it with learned potentials"}, "ground_state": {"method": "r²SCAN", "program": "our DFT code", "energy_above_hull_meV_per_atom": 0, "magnetic_order": "none"}, "run_times": {"this_property": ["Our DFT code, r²SCAN single point with density of states (24 atoms, 4×4×4 k-mesh, 648-point k-mesh for the density of states): 69 s on 16 vCPUs (Intel Xeon)."]}}